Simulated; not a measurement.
{"formula": "Cs6PaO6", "space_group": "R-3", "property": "magnetic ground state among collinear orders", "method": {"name": "r²SCAN+rVV10", "program": "dft", "known_error": "On oxides and halides that come out as metals without a U in our tests, it told rightly whether a magnet has a net moment or is an antiferromagnet in 25 of 44, and gave moments to 32 of 38 that have no magnetic order. Its competing phases and elements may have used any of our builds. Put on one zero, their energies agreed within 0.13 meV per atom in nine of ten, but about one magnetic run in fifty ended in another state."}, "notes": ["The moments are spins alone, and a site's is that within a sphere whose radius is about 0.4 of its atom's shortest bond.", "The values with spin–orbit coupling rest on a further run, with no atom moved and the spins started along c. All the others leave it out.", "Few compounds of Pa have been made, so a missing competing phase is likelier than usual.", "Without a U, r²SCAN+rVV10 can turn an insulating oxide or halide with moments into a metal.", "r²SCAN+rVV10 can give a metal moments that are too large, or that the real one lacks, and can choose the wrong order."], "caution": "Some of these results are doubtful; see the notes after them.", "structure": {"cell": {"a": 10.711, "c": 9.649}, "sites": [["Cs", "18f", 0.0444, 0.2448, 0.6653], ["Pa", "3a", 0, 0, 0], ["O", "18f", 0.0305, 0.18, 0.1281]], "relaxed_in": "r²SCAN+rVV10", "starting_structure": "a guess, made by putting other elements into another crystal's structure, and relaxing or resizing it with learned potentials"}, "values": {"magnetic_order": "ferromagnetic", "kind_of_order_is_decided_in_this_method": false, "net_moment_μB_per_formula_unit": 1.0, "magnetisation_T": 0.036, "site_moments_μB": {"Pa": 0.06, "O": 0.15}, "spin_polarisation_at_fermi_level_percent": -100, "whole_band_gap_of_the_insulating_spin_eV": 2.96, "with_spin_orbit": {"net_spin_moment_μB_per_formula_unit": 0.91}, "without_it_on_the_same_k_points": {"net_spin_moment_μB_per_formula_unit": 1.0}, "list_of_orders": [{"order": "parallel spins", "energy_meV_per_magnetic_atom": 0}, {"order": "no moments", "energy_meV_per_magnetic_atom": 10.9}]}, "ground_state": {"method": "r²SCAN+rVV10", "program": "dft", "energy_above_hull_meV_per_atom": 0}, "notes_on_the_results": {"notes": ["By their coarse meshes of k-points, the list's energies can be several meV off.", "The polarisation is averaged over about 0.1 eV, and is negative since it favours the minority spin.", "The magnetic order is undecided, since a rougher run with opposed spins, which are slight within the atomic spheres, ended near or below parallel spins and wasn't followed up. The values are for the lowest of the other states.", "No state is clearly lower than this one, of those found from seven collinear starts. The list's distances and energies, per O, are from rougher runs with fewer k-points, on the structure relaxed from parallel spins. With the full k-points, and relaxed only where that promised a gain, the best other state lies 11.0 meV per O higher. One rougher run, whose opposed spins are slight within the atomic spheres, ended 3.1 meV per O above parallel spins, and isn't counted among the other states. So parallel spins may lead by less or not at all.", "The ground state's Fermi level lies about 0.2 eV below a gap of about 2.6 eV, with 1 hole between them for every 13 atoms. It is a half-metal, with its gap in the majority spin."]}}